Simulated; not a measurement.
{"formula": "Pd6GaGe", "space_group": "P4/mmm", "property": "orbital make-up of the electronic states", "method": {"name": "r²SCAN, with Löwdin's projections of the states", "program": "our DFT code", "known_error": "In our tests on 61 crystals, our DFT code and VASP agreed within 0.05 eV on a centre and 1 point on a share nine times in ten, but another choice of orbitals often changes a share by 10 to 60% of itself, and typically moves a centre by 0.1 eV, or by 0.3 for an early metal's d and 0.7 for a metal's p."}, "notes": ["Our DFT code projects the states on free atoms' orbitals, made orthogonal by Löwdin's method, and our own script averages over energy, so counts and shares are approximate.", "A shell's centre is the mean energy of the middle 80% of its filled states, over all its element's atoms, and its marks are the means around their 10% and 90% points. Its count includes its share of the bonds, so a formally empty shell has one too.", "Energies are from the Fermi level, and states are counted down to −12 eV, or −17 for Ga 4s, Ga 4p, Ge 4s and Ge 4p. A shell may have gaps between its marks, so its centre is a mean and needn't be a level. Weight in a distant band can pull a mark far out, and the centre too.", "Densities of states are of both spins, and are converged to about 5%, except beside narrow peaks and in dips. Those at the Fermi level are averaged over about 0.1 eV, so beside a steep edge they take in its tail.", "The rest of the states lies in shells that aren't named, such as most elements' outer s, or in no orbital, as between the atoms. Most metals' empty p shells aren't projected on, so their neighbours' counts and shares take in part of that weight."], "structure": {"cell": {"a": 3.888, "c": 7.79}, "sites": [["Pd", "1a", 0, 0, 0], ["Pd", "1b", 0, 0, 0.5], ["Pd", "4i", 0, 0.5, 0.2501], ["Ga", "1c", 0.5, 0.5, 0], ["Ge", "1d", 0.5, 0.5, 0.5]], "relaxed_in": "r²SCAN", "starting_structure": "a guess, made by putting other elements into a structure that a learned potential had relaxed, and scaling its cell"}, "values": {"filled_shells": {"Pd 4d": {"electrons_per_atom": 9.3, "centre_eV": -2.73, "lower_mark_eV": -4.8, "upper_mark_eV": -0.8}, "Ga 4s": {"electrons_per_atom": 1.2, "centre_eV": -6.37, "lower_mark_eV": -8.2, "upper_mark_eV": -0.6}, "Ga 4p": {"electrons_per_atom": 1.9, "centre_eV": -3.8, "lower_mark_eV": -5.8, "upper_mark_eV": -1.3}, "Ge 4s": {"electrons_per_atom": 1.5, "centre_eV": -8.27, "lower_mark_eV": -10.3, "upper_mark_eV": -0.8}, "Ge 4p": {"electrons_per_atom": 2.5, "centre_eV": -4.3, "lower_mark_eV": -5.8, "upper_mark_eV": -1.4}}, "states_at_the_fermi_level_per_eV_per_atom": 0.72, "mean_states_per_eV_per_atom_in_ranges_from_the_fermi_level": {"−1.5 to 0 eV": 1.24, "−0.3 to 0 eV": 0.99, "0 to 0.3 eV": 0.43, "0 to 1.5 eV": 0.3}, "shares_at_the_fermi_level_percent": {"Pd 4d": 79, "Ge 4p": 5, "Ga 4s": 4, "Ga 4p": 3, "Ge 4s": 1, "the rest": 8}, "states_at_the_fermi_level_per_eV_per_atom_of_its_element": {"Pd 4d": 0.76, "Ga 4s": 0.23, "Ga 4p": 0.17, "Ge 4s": 0.067, "Ge 4p": 0.26}}, "ground_state": {"method": "r²SCAN", "program": "our DFT code", "energy_above_hull_meV_per_atom": 75, "magnetic_order": "none"}, "notes_on_the_results": {"notes": ["Within 1.5 eV of the Fermi level the density of states, per eV and atom and averaged over about 0.1 eV, is highest (2.06) at the lower end of that range. Within 1.5 eV of the Fermi level it is lowest (0.066) at +0.50 eV.", "The remaining notes are on the crystal's structure and ground state.", "Another structure of this formula, one built by analogy with a form of Pt₆GaGe, in space group I-42m, lies 61 meV per atom below the crystal."]}, "run_times": {"this_property": ["Our DFT code, r²SCAN single point with density of states (8 atoms, 405 k-points, 2,601-point k-mesh for the density of states): 20 s on 16 vCPUs (Intel Xeon)."]}}